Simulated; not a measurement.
{"material": "Fd-3m ZrMo₂(111) on P-3m1 TiS₂(0001)", "family": "metals on semiconductors and insulators", "design": {"substrate": "TiS2", "film": "ZrMo2", "fit": 1}, "method": "One abrupt interface between two stoichiometric slabs in vacuum, at 0 K, with the film strained to the substrate. Indices are on the axes of each space group's standard setting. Each crystal was relaxed beforehand in r²SCAN+rVV10 in VASP. The learned potential PET-MAD ranked its faces and endings, and with D3 chose the arrangement, and but for magnetic metals and some other magnets set the film's thinning and inner displacements and each slab's far face, which DFT holds as they are. r²SCAN+rVV10 in our DFT code (PAW, 480 eV, dipole correction) relaxed up to 6 Å on each side of the interface, and the same atoms of each slab alone, for up to three pairs of endings. The values are those of the pair with the highest work of separation less the cost of its two cuts, which is the potential's less what the bare slabs gain in DFT. Band edges are those of the unstrained bulk crystals in HSE06, plus any spin–orbit shift from r²SCAN in VASP, lined up by the atoms' potentials in each slab's middle, and followed to the interface along any field there.", "check_against_measurements": {"summary": "The barriers were compared with published measurements on 249 pairs, whatever face was measured and with a pair's two barriers related by its measured gap, and were 0.45 eV off for electrons and 0.53 for holes (root mean square), with the largest misses on wide gaps. Their differences between two substrates under one metal beat predicting none, though for electrons only narrowly without the gaps of over 5 eV, but those between two metals on one substrate didn't: they were 0.44 eV off against 0.38, though 70% of those measured at 0.2 eV or more had the right sign. The works were compared with those of 62 pairs, mostly from liquid drops on ceramics or glass and then raised by 28% (the median by which the solid metals' calculated surface energies exceed their liquids' measured surface tensions), and were 0.76 J/m² too high on average, most of all on nitrides, SiC and diamond, and their differences were worse than predicting none (1.04 against 0.54 J/m²). The dipole is unchecked. Where two metals' barriers were calculated to differ by 0.65 eV or more, the measured difference was typically a third of that, so a ranking of metals is the calculation's, and may not hold in real contacts. The 25 electron barriers that were calculated at 0.6 eV or less, with 1.5 eV or more for holes, were 0.5 eV too low on average. About a fifth of the library was added after this comparison: most of its magnets, ordered alloys and semimetals, every crystal of over 24 atoms, and those with Pr, Nd or a noble gas. Eleven electron barriers with those metals, seven of them Cr's, were then 0.77 eV off, or 0.43 without Cr on BN, which was 2.2 eV too low. Three more were stopped unfinished.", "properties": {"electron barrier": {"bar": "missed, with an error in a change of substrate of 0.63 eV, against a bar of 0.40 and 1.31 for predicting no change", "least_change_taken_as_resolved": "0.65 eV"}, "hole barrier": {"bar": "missed, with an error in a change of substrate of 0.80 eV, against a bar of 0.40 and 1.71 for predicting no change", "least_change_taken_as_resolved": "0.8 eV"}}, "failed": {"a barrier's change between two metals on one substrate": "an error of 0.44 eV, against a bar of 0.40 and 0.38 for predicting no change", "work of separation": "an error in a change of 1.04 J/m², against a bar of 0.45 and 0.54 for predicting no change"}}, "known_limit": "Against measurements of liquid metals on crystals with a gap, this method's works of separation did worse than predicting no change. They are those of ideal, clean faces, and can be many times the measured ones, above all on diamond, SiC and nitrides.", "warnings": ["Nothing tests how far the two crystals would react in time, or whether this interface could be grown. Other faces, endings or oxygen contents can give very different values."], "caution": "Some of these results are doubtful; see the notes after them.", "substrate": {"formula": "TiS2", "space_group": "P-3m1", "lattice_lengths_A": [3.412, 3.412, 5.724], "face": "(0001)", "cells_in_the_ending": 1, "outer_planes_before_relaxing": "S, Ti at 1.4 Å, S at 2.8 Å", "on_the_relaxed_bare_face": "each element's outermost atom lies at a depth of 0.0 Å for S and 1.4 Å for Ti", "hse06_gap_eV": 0.61, "r2scan_rvv10_gap_without_spin_orbit_coupling_eV": 0.12, "spin_orbit_coupling_included": false, "bare_ionisation_energy_eV": 6.28, "bare_electron_affinity_eV": 5.67}, "film": {"formula": "ZrMo2", "space_group": "Fd-3m", "lattice_lengths_A": [7.587, 7.587, 7.587], "face": "(111)", "cells_in_the_ending": 1, "outer_planes_before_relaxing": "Zr, Mo at 0.5 Å, Zr at 1.1 Å, Mo₃ at 2.7 Å", "on_the_relaxed_bare_face": "each element's outermost atom lies at a depth of 0.0 Å for Zr and 0.5 Å for Mo", "note": "The lattice lengths are the unstrained crystal's, and the bare levels the strained film's.", "bare_work_function_eV": 3.7}, "fit": "3 cells of ZrMo₂(111) on 7 of TiS₂(0001), with [1-21] along [5-4-10], in 70.6 Å² and 138 atoms; the film is strained by −2.9% and −2.9% in the plane and +2.2% along its normal", "values": {"electron_barrier_eV": 0.25, "hole_barrier_eV": 0.36, "work_of_separation_J_per_m2": 2.88, "shortest_distance_across_A": 2.4, "interface_dipole_eV": -2.22}, "standard_errors": {"electron_barrier_eV": 0.2, "hole_barrier_eV": 0.2, "interface_dipole_eV": 0.2}, "definitions": {"electron_barrier_eV": "The substrate's conduction edge less the Fermi level.", "hole_barrier_eV": "The Fermi level less the substrate's valence edge.", "work_of_separation_J_per_m2": "The energy to part the interface into two relaxed slabs, with the film still strained.", "shortest_distance_across_A": "The shortest distance between an atom of the substrate and one of the film.", "interface_dipole_eV": "How far joining raises the film's levels against the substrate's, from where a common vacuum level puts them.", "standard_errors": "Rough allowances for tied endings, a field in a slab, charge in r²SCAN's bands or a semimetal's gap on the k-mesh. They aren't statistical, and leave out the method's own error."}, "search": ["the learned potential PET-MAD, with D3's dispersion, relaxed 48 placings of 3 pairs of endings, and has a work of separation of 3.10 J/m² for this one", "TiS₂ ends, before relaxing and in one cell of its face, in S, Ti at 1.4 Å, S at 2.8 Å", "ZrMo₂ ends, before relaxing and in one cell of its face, in Zr, Mo at 0.5 Å, Zr at 1.1 Å, Mo₃ at 2.7 Å"], "other_endings": ["in the same DFT with ZrMo₂ ending in Mo₃, Zr at 1.6 Å, Mo at 2.2 Å, Zr at 2.7 Å, which ranks 0.37 J/m² behind: electron barrier 0.25 eV, hole barrier 0.37 eV, dipole −1.07 eV and work of separation 2.44 J/m², with a bare work function of 4.85 eV for ZrMo₂ and Mo–S nearest across (its joined cell's furthest atom, of S, moved 0.47 Å; less sure, for charge in r²SCAN's own bands)", "in the same DFT with ZrMo₂ ending in Zr, Mo₃ at 1.6 Å, which ranks 1.03 J/m² behind: electron barrier 0.24 eV, hole barrier 0.37 eV, dipole −3.05 eV and work of separation 1.99 J/m², with a bare work function of 2.86 eV for ZrMo₂ and Zr–S nearest across (its joined cell's furthest atom, of Zr, moved 1.57 Å; less sure, for charge in r²SCAN's own bands and a rearranged joined cell)"], "bonding": "shortest distance across 2.40 Å (Mo–S, the film's atom first); contacts within 1.17 times their covalent radii and 0.7 Å of both atoms' shortest: Mo–S 8.5 per nm² at 2.40–2.70 Å, Zr–S 14.2 per nm² at 2.42–2.76 Å, Zr–Ti 1.4 per nm² at 3.26 Å", "structure": {"cell_A": [[-1.706, 8.865, 0.0], [-6.824, -5.91, 0.0], [0.0, 0.0, 48.0]], "symbols": "S Ti S S Ti S S Ti S S Ti S S Ti S S Ti S S Ti S S Ti S S Ti S S Ti S S Ti S S Ti S S Ti S S Ti S S Ti S S Ti S S Ti S S Ti S S Ti S S Ti S S Ti S S Ti S S Ti S S Ti S S Ti S S Ti S S Ti S S Ti S Mo Mo Mo Zr Mo Zr Mo Mo Mo Zr Mo Zr Mo Mo Mo Zr Mo Zr Mo Mo Mo Zr Mo Zr Mo Mo Mo Zr Mo Zr Mo Mo Mo Zr Mo Zr Mo Mo Mo Zr Mo Zr Mo Mo Mo Zr Mo Zr Mo Mo Mo Zr Mo Zr", "substrate_atoms": 84, "positions_from_the_learned_potential_A": [[-3.41, -1.98, 7.37], [-5.12, -2.97, 8.78], [-5.12, -0.99, 10.19], [-3.41, -1.97, 13.1], [-5.12, -2.96, 14.5], [-5.12, -0.98, 15.91], [-3.41, -1.97, 18.82], [-5.12, -2.96, 20.23], [-5.12, -0.98, 21.63], [-3.37, -2.06, 24.57], [-5.13, -2.95, 25.95], [-4.98, -0.99, 27.43], [-5.12, 0.98, 7.37], [-6.83, -0.01, 8.78], [-6.83, 1.97, 10.19], [-5.12, 0.98, 13.1], [-6.82, -0.0, 14.5], [-6.82, 1.97, 15.91], [-5.12, 0.98, 18.82], [-6.82, -0.0, 20.23], [-6.82, 1.97, 21.63], [-5.22, 0.92, 24.55], [-6.84, 0.02, 26.15], [-6.61, 1.95, 27.67], [-1.71, 0.98, 7.37], [-3.42, -0.01, 8.78], [-3.41, 1.97, 10.19], [-1.71, 0.98, 13.1], [-3.41, -0.0, 14.5], [-3.41, 1.97, 15.91], [-1.71, 0.98, 18.82], [-3.41, -0.0, 20.23], [-3.41, 1.97, 21.63], [-1.6, 0.95, 24.55], [-3.4, -0.06, 25.73], [-3.41, 1.98, 26.96], [-3.41, 3.93, 7.37], [-5.12, 2.94, 8.78], [-5.12, 4.92, 10.19], [-3.41, 3.94, 13.1], [-5.12, 2.96, 14.5], [-5.12, 4.93, 15.91], [-3.41, 3.94, 18.82], [-5.12, 2.96, 20.23], [-5.12, 4.93, 21.63], [-3.44, 4.06, 24.55], [-5.21, 2.98, 25.74], [-5.21, 4.82, 27.43], [-6.83, 3.93, 7.37], [-1.71, 8.85, 8.78], [-6.83, -3.94, 10.19], [-6.82, 3.94, 13.1], [0.0, 0.0, 14.5], [-6.82, -3.94, 15.91], [-6.82, 3.94, 18.82], [0.0, 0.0, 20.23], [-6.82, -3.94, 21.63], [-6.94, 3.95, 24.57], [-1.71, 8.86, 26.15], [-6.9, -3.8, 27.43], [-6.83, -1.98, 7.37], [-1.71, 2.94, 8.78], [-1.71, 4.92, 10.19], [-6.82, -1.97, 13.1], [-1.71, 2.96, 14.5], [-1.71, 4.93, 15.91], [-6.82, -1.97, 18.82], [-1.71, 2.96, 20.23], [-1.71, 4.93, 21.63], [-6.77, -1.86, 24.57], [-1.66, 3.02, 25.73], [-1.85, 4.76, 27.66], [-1.71, 6.89, 7.37], [-3.42, 5.9, 8.78], [-1.71, -0.99, 10.19], [-1.71, 6.9, 13.1], [-3.41, 5.91, 14.5], [-1.71, -0.98, 15.91], [-1.71, 6.9, 18.82], [-3.41, 5.91, 20.23], [-1.71, -0.98, 21.63], [-1.71, 6.9, 24.78], [-3.41, 5.92, 26.14], [-1.8, -0.77, 27.66], [-1.55, -0.16, 40.62], [-4.27, -0.24, 40.61], [-4.53, 6.31, 40.63], [-5.15, -2.94, 39.04], [-2.87, -0.98, 38.47], [-5.72, 0.01, 37.92], [-4.02, -1.95, 36.25], [-6.57, -2.45, 36.25], [-3.15, 0.51, 36.25], [-5.72, 0.02, 34.58], [-5.15, -2.94, 34.03], [-2.88, -0.98, 33.46], [-6.28, -3.95, 31.78], [-5.41, 5.45, 31.79], [-5.45, -1.45, 31.79], [-2.9, -0.96, 30.17], [-0.65, 0.94, 29.43], [-5.13, -2.94, 29.13], [-4.97, 3.78, 40.62], [-5.98, -5.16, 40.61], [-6.24, 1.38, 40.63], [-1.74, 6.91, 39.04], [-6.29, 2.96, 38.47], [-0.6, 1.0, 37.92], [-7.43, 1.99, 36.25], [-3.16, 7.4, 36.25], [-6.57, 4.45, 36.25], [-0.6, 1.0, 34.58], [-1.74, 6.91, 34.02], [-6.29, 2.98, 33.46], [-2.87, 5.93, 31.77], [-7.14, 0.51, 31.78], [-2.01, 8.38, 31.78], [-6.26, 3.0, 30.18], [-3.92, 4.92, 29.44], [-1.72, 6.91, 29.07], [-6.67, -1.15, 40.62], [-2.56, 4.69, 40.61], [-1.12, 2.37, 40.63], [-3.44, 1.98, 39.04], [-1.17, 3.95, 38.47], [-4.01, 4.94, 37.92], [-2.31, 2.97, 36.25], [-4.86, 2.47, 36.25], [-1.45, 5.43, 36.25], [-4.01, 4.94, 34.58], [-3.44, 1.99, 34.05], [-1.16, 3.96, 33.46], [-4.61, 1.0, 31.84], [-2.0, 1.46, 31.85], [-3.71, 3.49, 31.85], [-1.14, 3.93, 30.18], [-5.72, 0.08, 29.43], [-3.44, 1.99, 29.37]], "relaxed_positions_A": [[-3.41, -1.98, 7.37], [-5.12, -2.97, 8.78], [-5.12, -0.99, 10.19], [-3.41, -1.97, 13.1], [-5.12, -2.96, 14.5], [-5.12, -0.98, 15.91], [-3.41, -1.97, 18.82], [-5.12, -2.96, 20.23], [-5.12, -0.98, 21.63], [-3.36, -2.07, 24.57], [-5.13, -2.94, 25.86], [-4.97, -0.98, 27.39], [-5.12, 0.98, 7.37], [-6.83, -0.01, 8.78], [-6.83, 1.97, 10.19], [-5.12, 0.98, 13.1], [-6.82, 0.0, 14.5], [-6.82, 1.97, 15.91], [-5.12, 0.98, 18.82], [-6.82, 0.0, 20.23], [-6.82, 1.97, 21.63], [-5.24, 0.86, 24.55], [-6.97, 0.01, 26.24], [-6.54, 1.94, 27.67], [-1.71, 0.98, 7.37], [-3.42, -0.01, 8.78], [-3.41, 1.97, 10.19], [-1.71, 0.98, 13.1], [-3.41, 0.0, 14.5], [-3.41, 1.97, 15.91], [-1.71, 0.98, 18.82], [-3.41, 0.0, 20.23], [-3.41, 1.97, 21.63], [-1.56, 0.97, 24.54], [-3.31, -0.03, 25.67], [-3.42, 1.96, 26.94], [-3.41, 3.93, 7.37], [-5.12, 2.94, 8.78], [-5.12, 4.92, 10.19], [-3.41, 3.94, 13.1], [-5.12, 2.96, 14.5], [-5.12, 4.93, 15.91], [-3.41, 3.94, 18.82], [-5.12, 2.96, 20.23], [-5.12, 4.93, 21.63], [-3.49, 4.1, 24.55], [-5.22, 2.89, 25.7], [-5.22, 4.79, 27.39], [-6.83, 3.93, 7.37], [-1.71, 8.85, 8.78], [-6.83, -3.94, 10.19], [-6.82, 3.94, 13.1], [0.0, 0.0, 14.5], [-6.82, -3.94, 15.91], [-6.82, 3.94, 18.82], [0.0, 0.0, 20.23], [-6.82, -3.94, 21.63], [-6.96, 3.93, 24.57], [-1.63, 8.76, 26.25], [-6.92, -3.79, 27.4], [-6.83, -1.98, 7.37], [-1.71, 2.94, 8.78], [-1.71, 4.92, 10.19], [-6.82, -1.97, 13.1], [-1.71, 2.96, 14.5], [-1.71, 4.93, 15.91], [-6.82, -1.97, 18.82], [-1.71, 2.96, 20.23], [-1.71, 4.93, 21.63], [-6.79, -1.85, 24.56], [-1.74, 3.08, 25.68], [-1.91, 4.7, 27.66], [-1.71, 6.89, 7.37], [-3.42, 5.9, 8.78], [-1.71, -0.99, 10.19], [-1.71, 6.9, 13.1], [-3.41, 5.91, 14.5], [-1.71, -0.98, 15.91], [-1.71, 6.9, 18.82], [-3.41, 5.91, 20.23], [-1.71, -0.98, 21.63], [-1.73, 6.9, 24.77], [-3.37, 6.04, 26.25], [-1.83, -0.69, 27.67], [-1.55, -0.16, 40.68], [-4.26, -0.23, 40.67], [-4.53, 6.31, 40.69], [-5.14, -2.94, 39.11], [-2.87, -0.97, 38.54], [-5.71, 0.02, 37.98], [-4.01, -1.95, 36.31], [-6.56, -2.45, 36.32], [-3.15, 0.51, 36.31], [-5.71, 0.02, 34.65], [-5.14, -2.94, 34.08], [-2.87, -0.97, 33.49], [-6.27, -3.93, 31.8], [-5.41, 5.44, 31.79], [-5.42, -1.45, 31.8], [-2.86, -0.97, 30.2], [-0.59, 0.94, 29.42], [-5.13, -2.94, 29.12], [-4.96, 3.78, 40.68], [-5.97, -5.16, 40.67], [-6.23, 1.38, 40.69], [-1.73, 6.91, 39.11], [-6.28, 2.97, 38.54], [-0.59, 1.0, 37.98], [-7.42, 1.99, 36.31], [-3.15, 7.4, 36.32], [-6.56, 4.45, 36.31], [-0.59, 1.0, 34.65], [-1.73, 6.92, 34.07], [-6.28, 2.98, 33.49], [-2.86, 5.93, 31.8], [-7.13, 0.51, 31.79], [-2.0, 8.39, 31.8], [-6.28, 2.97, 30.21], [-3.94, 4.97, 29.42], [-1.71, 6.91, 29.07], [-6.66, -1.14, 40.68], [-2.56, 4.69, 40.67], [-1.11, 2.37, 40.69], [-3.43, 1.98, 39.11], [-1.16, 3.95, 38.54], [-4.01, 4.94, 37.98], [-2.3, 2.98, 36.31], [-4.86, 2.47, 36.32], [-1.44, 5.44, 36.31], [-4.01, 4.94, 34.65], [-3.43, 1.99, 34.1], [-1.15, 3.96, 33.49], [-4.59, 0.99, 31.85], [-1.99, 1.48, 31.84], [-3.71, 3.49, 31.86], [-1.15, 3.95, 30.21], [-5.74, 0.04, 29.42], [-3.44, 1.99, 29.37]], "largest_force_eV_per_A": 0.066}, "notes_on_the_results": {"warnings": ["The Fermi level has reached r²SCAN's own conduction band, whose carriers hold it back, so the barriers are less sure. The edges are read just behind the relaxed atoms."]}, "run_times": ["structure search with the learned potential PET-MAD and D3 (138 atoms): 344 s on 16 vCPUs (AMD EPYC).", "r²SCAN+rVV10 potentials and edges of a bulk crystal in our DFT code (3 atoms): 9 s on 16 vCPUs (Intel Xeon).", "HSE06 band edges of a bulk crystal in our DFT code (3 atoms): 12 s on 16 vCPUs (Intel Xeon).", "r²SCAN+rVV10 relaxation of a slab in our DFT code, 7 runs (54 to 138 atoms): 25 to 867 s each on 16 vCPUs (AMD EPYC, Intel Xeon).", "r²SCAN+rVV10 single point of a slab in our DFT code, 7 runs (54 to 138 atoms): 40 to 865 s each on 16 vCPUs (AMD EPYC, Intel Xeon)."]}